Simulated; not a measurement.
{"series": "Local modes of C_O–H_i in β-Ga₂O₃, by charge", "what_changes": "the charge", "about": "These values are gathered from the members' own records, and the series may have further members that aren't given here. A pair of members is compared in the methods that have both. The methods disagree on it if two put it in opposite orders, each by more than any stated margin, and it's otherwise too close to tell if one is within that margin. Signs are counted likewise. A percentage is null where the mean size is within the margin. Agreement between methods doesn't show that they're right.", "quantities": [{"quantity": "the harmonic wavenumber of the highest local vibrational mode of the defect's light atoms and their neighbours, in cm⁻¹", "methods_and_checks": ["Plane-wave PAW DFT in VASP, by finite displacements, in cells of 64 to 224 sites. Each method relaxes the defect itself, on one fixed lattice. A mode counts as local only outside the host's phonon bands, so a defect with none may still vibrate faster than one whose mode lies in a gap between them. Another method's value is for the mode that is highest in r²SCAN, though it may not be that method's own highest. It's r²SCAN's value times their ratio, which may be from a smaller cell or fewer k-points. A small v is a vacancy. For modes of H, r²SCAN passed a check against 43 measured lines, mostly stretches, in Si, Ge, III–V and II–VI compounds and oxides. Taking the anharmonic fundamental where one is given, it was 3.3% off on average and 12% at worst, and its changes between defects in one host were 15% off, with the right sign in all 61 that were over 3%. Ten of those stretches have only a harmonic value, which was 5% too high on average. With the same anharmonic shifts, HSE06 was about 4% off (mostly too high), PBEsol 6% (mostly too low) and RPBE 3%."], "members": [{"member": "-1", "note": "In r²SCAN it lies 293% above the host's phonon bands. The light atom with the largest share is H (93%), which is nearest to C at 1.08 Å.", "r²SCAN": 3176.0, "HSE06": 3196.0, "PBEsol": 3069.0, "RPBE": 3158.0}, {"member": "+1", "note": "In r²SCAN it lies 189% above the host's phonon bands. The light atom with the largest share is H (92%), which is nearest to O at 1.04 Å.", "r²SCAN": 2340.0, "HSE06": 2452.0, "PBEsol": 1921.0, "RPBE": 2280.0}, {"member": "+3", "note": "In r²SCAN it lies 278% above the host's phonon bands. The light atom with the largest share is H (93%), which is nearest to C at 1.09 Å.", "r²SCAN": 3060.0, "HSE06": 3071.0, "PBEsol": 2922.0, "RPBE": 3016.0}], "agreement": {"margin": 10.0, "all methods": {"on_each_member's_sign": {"agree": 3, "disagree": 0}, "on_each_pair's_order": {"agree": 3, "disagree": 0}}, "HSE06 against r²SCAN": {"on_each_member's_sign": {"agree": 3, "disagree": 0}, "on_each_pair's_order": {"agree": 3, "disagree": 0}, "mean_difference": 47.7, "mean_absolute_difference_as_percent_of_the_mean_size": 1.7, "mean_absolute_difference_in_changes_between_members_as_percent_of_their_mean_size": 12.1}, "PBEsol against r²SCAN": {"on_each_member's_sign": {"agree": 3, "disagree": 0}, "on_each_pair's_order": {"agree": 3, "disagree": 0}, "mean_difference": -221.0, "mean_absolute_difference_as_percent_of_the_mean_size": 7.7, "mean_absolute_difference_in_changes_between_members_as_percent_of_their_mean_size": 37.3}, "RPBE against r²SCAN": {"on_each_member's_sign": {"agree": 3, "disagree": 0}, "on_each_pair's_order": {"agree": 3, "disagree": 0}, "mean_difference": -40.7, "mean_absolute_difference_as_percent_of_the_mean_size": 1.4, "mean_absolute_difference_in_changes_between_members_as_percent_of_their_mean_size": 5.0}}}]}